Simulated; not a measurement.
{"series": "Ordered monolayers: R–NH₂ → RNH₂*; bare rutile GeO₂(110); 2.80 molecules per nm²", "what_changes": "the tail", "about": "These values are gathered from the members' own records, and the series may have further members that aren't given here. A pair of members is compared in the methods that have both. The methods disagree on it if two put it in opposite orders, each by more than any stated margin, and it's otherwise too close to tell if one is within that margin. Signs are counted likewise. A percentage is null where the mean size is within the margin. Agreement between methods doesn't show that they're right.", "quantities": [{"quantity": "the energy of the equation, per molecule, in eV", "methods_and_checks": ["Plane-wave PAW DFT in VASP 6.6.1, at 0 K with no vibrations. rev-vdW-DF2 relaxed the structures, and r²SCAN+rVV10, optB88-vdW and BEEF-vdW are single points on those. These calculations missed our marks against measured monolayers, as their changes of work function are off by 69 to 87%, mostly too negative, and their energies are unchecked. A second, harder search of 55 random layers found a packing over 0.1 eV lower for 3 of them, by up to 0.3 eV (16%). It moved their changes of work function, which depend strongly on the packing, by about 0.14 eV (12%) on average, and by up to 1.6 eV."], "members": [{"member": "R = butyl", "rev-vdW-DF2": -2.1, "r²SCAN+rVV10": -2.33, "optB88-vdW": -2.29, "BEEF-vdW": -1.58}, {"member": "R = phenyl", "rev-vdW-DF2": -1.92, "r²SCAN+rVV10": -2.14, "optB88-vdW": -2.12, "BEEF-vdW": -1.43}, {"member": "R = octyl", "rev-vdW-DF2": -2.41, "r²SCAN+rVV10": -2.62, "optB88-vdW": -2.73, "BEEF-vdW": -1.85}, {"member": "R = 1H,1H,2H,2H-perfluorodecyl", "rev-vdW-DF2": -2.47, "r²SCAN+rVV10": -2.8, "optB88-vdW": -3.01, "BEEF-vdW": -2.25}, {"member": "R = dodecyl", "rev-vdW-DF2": -2.69, "r²SCAN+rVV10": -2.92, "optB88-vdW": -3.16, "BEEF-vdW": -2.11}, {"member": "R = octadecyl", "rev-vdW-DF2": -3.22, "r²SCAN+rVV10": -3.47, "optB88-vdW": -3.9, "BEEF-vdW": -2.5}], "agreement": {"margin": 0.1, "all methods": {"on_each_member's_sign": {"agree": 6, "disagree": 0}, "on_each_pair's_order": {"agree": 13, "disagree": 1, "too_close_to_tell": 1}}, "r²SCAN+rVV10 against rev-vdW-DF2": {"on_each_member's_sign": {"agree": 6, "disagree": 0}, "on_each_pair's_order": {"agree": 14, "disagree": 0, "too_close_to_tell": 1}, "mean_difference": -0.245, "mean_absolute_difference_as_percent_of_the_mean_size": 9.9, "mean_absolute_difference_in_changes_between_members_as_percent_of_their_mean_size": 8.3}, "optB88-vdW against rev-vdW-DF2": {"on_each_member's_sign": {"agree": 6, "disagree": 0}, "on_each_pair's_order": {"agree": 14, "disagree": 0, "too_close_to_tell": 1}, "mean_difference": -0.4, "mean_absolute_difference_as_percent_of_the_mean_size": 16.2, "mean_absolute_difference_in_changes_between_members_as_percent_of_their_mean_size": 43.5}, "BEEF-vdW against rev-vdW-DF2": {"on_each_member's_sign": {"agree": 6, "disagree": 0}, "on_each_pair's_order": {"agree": 13, "disagree": 1, "too_close_to_tell": 1}, "mean_difference": 0.515, "mean_absolute_difference_as_percent_of_the_mean_size": 20.9, "mean_absolute_difference_in_changes_between_members_as_percent_of_their_mean_size": 33.7}}}, {"quantity": "the change of work function, in eV", "methods_and_checks": ["Plane-wave PAW DFT in VASP 6.6.1, at 0 K with no vibrations. rev-vdW-DF2 relaxed the structures, and r²SCAN+rVV10, optB88-vdW and BEEF-vdW are single points on those. These calculations missed our marks against measured monolayers, as their changes of work function are off by 69 to 87%, mostly too negative, and their energies are unchecked. A second, harder search of 55 random layers found a packing over 0.1 eV lower for 3 of them, by up to 0.3 eV (16%). It moved their changes of work function, which depend strongly on the packing, by about 0.14 eV (12%) on average, and by up to 1.6 eV."], "members": [{"member": "R = butyl", "rev-vdW-DF2": -2.81, "r²SCAN+rVV10": -2.87, "optB88-vdW": -2.81, "BEEF-vdW": -2.79}, {"member": "R = phenyl", "rev-vdW-DF2": -2.31, "r²SCAN+rVV10": -2.35, "optB88-vdW": -2.33, "BEEF-vdW": -2.32}, {"member": "R = octyl", "rev-vdW-DF2": -2.78, "r²SCAN+rVV10": -2.84, "optB88-vdW": -2.78, "BEEF-vdW": -2.77}, {"member": "R = 1H,1H,2H,2H-perfluorodecyl", "rev-vdW-DF2": -1.38, "r²SCAN+rVV10": -1.42, "optB88-vdW": -1.38, "BEEF-vdW": -1.37}, {"member": "R = dodecyl", "rev-vdW-DF2": -2.76, "r²SCAN+rVV10": -2.82, "optB88-vdW": -2.76, "BEEF-vdW": -2.75}, {"member": "R = octadecyl", "rev-vdW-DF2": -2.76, "r²SCAN+rVV10": -2.82, "optB88-vdW": -2.76, "BEEF-vdW": -2.75}], "agreement": {"margin": 0.3, "all methods": {"on_each_member's_sign": {"agree": 6, "disagree": 0}, "on_each_pair's_order": {"agree": 9, "disagree": 0, "too_close_to_tell": 6}}, "r²SCAN+rVV10 against rev-vdW-DF2": {"on_each_member's_sign": {"agree": 6, "disagree": 0}, "on_each_pair's_order": {"agree": 9, "disagree": 0, "too_close_to_tell": 6}, "mean_difference": -0.0533, "mean_absolute_difference_as_percent_of_the_mean_size": 2.2, "mean_absolute_difference_in_changes_between_members_as_percent_of_their_mean_size": 1.9}, "optB88-vdW against rev-vdW-DF2": {"on_each_member's_sign": {"agree": 6, "disagree": 0}, "on_each_pair's_order": {"agree": 9, "disagree": 0, "too_close_to_tell": 6}, "mean_difference": -0.00333, "mean_absolute_difference_as_percent_of_the_mean_size": 0.1, "mean_absolute_difference_in_changes_between_members_as_percent_of_their_mean_size": 1.2}, "BEEF-vdW against rev-vdW-DF2": {"on_each_member's_sign": {"agree": 6, "disagree": 0}, "on_each_pair's_order": {"agree": 9, "disagree": 0, "too_close_to_tell": 6}, "mean_difference": 0.00833, "mean_absolute_difference_as_percent_of_the_mean_size": 0.5, "mean_absolute_difference_in_changes_between_members_as_percent_of_their_mean_size": 1.8}}}]}